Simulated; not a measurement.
{"formula": "Sr14Sn3P12", "space_group": "R3", "property": "effective masses", "method": {"name": "r²SCAN+rVV10 without spin–orbit coupling or phonons, as the bare bands' conductivity masses, averaged over each edge's carriers at 300 K", "program": "The DFT code and BoltzTraP2 26.3.1", "known_error": "We have no test on bands as narrow as its holes', whose masses depend strongly on the functional, and whose real carriers often hop as small polarons, while in our tests the electrons' masses of 12 semiconductors were 8% off HSE06's."}, "notes": ["A carrier's mass is the harmonic mean over directions.", "The distance to the next band is the least at one k-point, among the states within 0.1 eV of the edge.", "Coordinates of k are in the reciprocal axes of the conventional cell.", "The remaining notes are on the crystal's structure and ground state.", "The gap in r²SCAN+rVV10 is typically 20 to 30% too narrow, by our tests."], "structure": {"cell": {"a": 12.744, "c": 16.995}, "sites": [["Sr", "3a", 0, 0, 0], ["Sr", "3a", 0, 0, 0.2118], ["Sr", "9b", 0.0399, 0.4432, 0.8239], ["Sr", "9b", 0.0445, 0.5955, 0.0867], ["Sr", "9b", 0.0445, 0.5937, 0.5816], ["Sr", "9b", 0.0697, 0.4749, 0.3408], ["Sn", "3a", 0, 0, 0.3988], ["Sn", "3a", 0, 0, 0.565], ["Sn", "3a", 0, 0, 0.7926], ["P", "9b", 0.161, 0.71, 0.7677], ["P", "9b", 0.1689, 0.465, 0.0084], ["P", "9b", 0.1701, 0.7183, 0.2617], ["P", "9b", 0.1722, 0.4582, 0.5268]], "relaxed_in": "r²SCAN+rVV10", "starting_structure": "a guess, made by putting other elements into another crystal's structure, and relaxing or resizing it with learned potentials"}, "values": {"electron_mass_mₑ": 2.2, "electron_masses_by_direction_mₑ": {"in the ab plane": 2.8, "along c": 1.5}, "electron_density_of_states_mass_mₑ": 2.9, "effective_density_of_conduction_states_at_300_K_per_cm3": 1.3e+20, "conduction_bottom_at": "near k = (0.06, −0.04, 0.74)", "distance_to_the_next_conduction_band_eV": 0.17, "hole_mass_mₑ": 4.7, "hole_masses_by_direction_mₑ": {"in the ab plane": 8.2, "along c": 2.5}, "hole_density_of_states_mass_mₑ": 9.1, "effective_density_of_valence_states_at_300_K_per_cm3": 6.9e+20, "valence_top_at": "near k = (0.32, −0.27, 0.72)", "distance_to_the_next_valence_band_eV": 0.08}, "ground_state": {"method": "r²SCAN+rVV10", "program": "dft", "energy_above_hull_meV_per_atom": 0, "magnetic_order": "none"}, "run_times": {"this_property": ["r²SCAN+rVV10 single point with band energies, 6 runs (29 atoms, 3×3×3 k-mesh): from 16 s (bands at 2 k-points) to 2.5 min (bands at 320 k-points) on 16 vCPUs (AMD EPYC), summing to 8.8 min.", "BoltzTraP2, band interpolation and Boltzmann transport (29 atoms, 7 bands, 363 irreducible k-points): 3 s on 4 vCPUs (AMD EPYC).", "Together these used 2.4 vCPU-hours."]}}